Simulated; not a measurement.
{"series": "VSi2 (C40) with any excess held in solution", "what_changes": "the composition", "about": "These values are gathered from the members' own records, and the series may have further members that aren't given here. A pair of members is compared in the methods that have both. The methods disagree on it if two put it in opposite orders, each by more than any stated margin, and it's otherwise too close to tell if one is within that margin. Signs are counted likewise. A percentage is null where the mean size is within the margin. Agreement between methods doesn't show that they're right.", "quantities": [{"quantity": "the activation energy for carrying Si through the bulk, in the direction where it's least, in eV", "methods_and_checks": ["Plane-wave DFT, on the structures of each member's meta-GGA, which began from a learned potential's search. PBEsol and RPBE are single points. An activation energy is the slope of the net transport's Arrhenius plot at 300 °C, with dilute defects in equilibrium, and includes their formation. In a compound a tracer's can be lower. This method missed its lab check. The main method differed from the measured values of 12 energies of vacancies' formation and migration by 12% on average; 5 elements' activation energies of self-diffusion by 3% on average; 5 elements' diffusion coefficients at high temperatures by a factor of 6.9 on average (all too low); 7 tracers' activation energies in compounds by 27% on average (5 too high); and 4 tracers' diffusion coefficients in compounds by a factor of 110 on average (all too low). Those are in Al, Co, Cu, Mo, MoSi2, Ni2Si, Ni3Al, NiAl, TiAl and W, and we found no firm value for Ru, Rh or Ir. Only the compounds' tracers were outside our limits. Compounds were taken as exactly stoichiometric, though a slight excess of one element can move their energies by more than these misses."], "members": [{"member": "0.2 at.% more V", "note": "It leaves out the V antisite with a vacancy and divacancy, which could be faster.", "r²SCAN": 2.09, "PBEsol": 2.11, "RPBE": 1.83}, {"member": "stoichiometric", "note": "It leaves out the V antisite with a vacancy and divacancy, which could be faster. For the V vacancy: The search found other magnetic states, lower by up to 0.11 eV in r²SCAN. Their energies are used, but their structures weren't relaxed again. r²SCAN tends to overstate metals' magnetism.", "r²SCAN": 2.78, "PBEsol": 2.8, "RPBE": 2.47}, {"member": "0.2 at.% more Si", "note": "It leaves out the V antisite with a vacancy and divacancy, which could be faster. For the V vacancy: The search found other magnetic states, lower by up to 0.11 eV in r²SCAN. Their energies are used, but their structures weren't relaxed again. r²SCAN tends to overstate metals' magnetism.", "r²SCAN": 3.83, "PBEsol": 3.83, "RPBE": 3.43}], "agreement": {"margin": 0.05, "all methods": {"on_each_member's_sign": {"agree": 3, "disagree": 0}, "on_each_pair's_order": {"agree": 3, "disagree": 0}}, "PBEsol against r²SCAN": {"on_each_member's_sign": {"agree": 3, "disagree": 0}, "on_each_pair's_order": {"agree": 3, "disagree": 0}, "mean_difference": 0.0133, "mean_absolute_difference_as_percent_of_the_mean_size": 0.5, "mean_absolute_difference_in_changes_between_members_as_percent_of_their_mean_size": 1.1}, "RPBE against r²SCAN": {"on_each_member's_sign": {"agree": 3, "disagree": 0}, "on_each_pair's_order": {"agree": 3, "disagree": 0}, "mean_difference": -0.323, "mean_absolute_difference_as_percent_of_the_mean_size": 11.1, "mean_absolute_difference_in_changes_between_members_as_percent_of_their_mean_size": 8.0}}}, {"quantity": "the activation energy for carrying V through the bulk, in the direction where it's least, in eV", "methods_and_checks": ["Plane-wave DFT, on the structures of each member's meta-GGA, which began from a learned potential's search. PBEsol and RPBE are single points. An activation energy is the slope of the net transport's Arrhenius plot at 300 °C, with dilute defects in equilibrium, and includes their formation. In a compound a tracer's can be lower. This method missed its lab check. The main method differed from the measured values of 12 energies of vacancies' formation and migration by 12% on average; 5 elements' activation energies of self-diffusion by 3% on average; 5 elements' diffusion coefficients at high temperatures by a factor of 6.9 on average (all too low); 7 tracers' activation energies in compounds by 27% on average (5 too high); and 4 tracers' diffusion coefficients in compounds by a factor of 110 on average (all too low). Those are in Al, Co, Cu, Mo, MoSi2, Ni2Si, Ni3Al, NiAl, TiAl and W, and we found no firm value for Ru, Rh or Ir. Only the compounds' tracers were outside our limits. Compounds were taken as exactly stoichiometric, though a slight excess of one element can move their energies by more than these misses."], "members": [{"member": "0.2 at.% more V", "note": "It leaves out the V antisite with a vacancy and divacancy, which could be faster.", "r²SCAN": 5.56, "PBEsol": 5.51, "RPBE": 5.2}, {"member": "stoichiometric", "note": "It leaves out the V antisite with a vacancy and divacancy, which could be faster. For the V vacancy: The search found other magnetic states, lower by up to 0.11 eV in r²SCAN. Their energies are used, but their structures weren't relaxed again. r²SCAN tends to overstate metals' magnetism.", "r²SCAN": 6.85, "PBEsol": 6.91, "RPBE": 6.44}, {"member": "0.2 at.% more Si", "note": "It leaves out the V antisite with a vacancy and divacancy, which could be faster. For the V vacancy: The search found other magnetic states, lower by up to 0.11 eV in r²SCAN. Their energies are used, but their structures weren't relaxed again. r²SCAN tends to overstate metals' magnetism.", "r²SCAN": 4.72, "PBEsol": 4.48, "RPBE": 4.24}], "agreement": {"margin": 0.05, "all methods": {"on_each_member's_sign": {"agree": 3, "disagree": 0}, "on_each_pair's_order": {"agree": 3, "disagree": 0}}, "PBEsol against r²SCAN": {"on_each_member's_sign": {"agree": 3, "disagree": 0}, "on_each_pair's_order": {"agree": 3, "disagree": 0}, "mean_difference": -0.0767, "mean_absolute_difference_as_percent_of_the_mean_size": 2.0, "mean_absolute_difference_in_changes_between_members_as_percent_of_their_mean_size": 14.1}, "RPBE against r²SCAN": {"on_each_member's_sign": {"agree": 3, "disagree": 0}, "on_each_pair's_order": {"agree": 3, "disagree": 0}, "mean_difference": -0.417, "mean_absolute_difference_as_percent_of_the_mean_size": 7.3, "mean_absolute_difference_in_changes_between_members_as_percent_of_their_mean_size": 5.6}}}, {"quantity": "the activation energy for carrying whole formula units through the bulk, in the direction where it's least, in eV", "methods_and_checks": ["Plane-wave DFT, on the structures of each member's meta-GGA, which began from a learned potential's search. PBEsol and RPBE are single points. An activation energy is the slope of the net transport's Arrhenius plot at 300 °C, with dilute defects in equilibrium, and includes their formation. In a compound a tracer's can be lower. This method missed its lab check. The main method differed from the measured values of 12 energies of vacancies' formation and migration by 12% on average; 5 elements' activation energies of self-diffusion by 3% on average; 5 elements' diffusion coefficients at high temperatures by a factor of 6.9 on average (all too low); 7 tracers' activation energies in compounds by 27% on average (5 too high); and 4 tracers' diffusion coefficients in compounds by a factor of 110 on average (all too low). Those are in Al, Co, Cu, Mo, MoSi2, Ni2Si, Ni3Al, NiAl, TiAl and W, and we found no firm value for Ru, Rh or Ir. Only the compounds' tracers were outside our limits. Compounds were taken as exactly stoichiometric, though a slight excess of one element can move their energies by more than these misses."], "members": [{"member": "0.2 at.% more V", "note": "It leaves out the V antisite with a vacancy and divacancy, which could be faster.", "r²SCAN": 5.56, "PBEsol": 5.51, "RPBE": 5.2}, {"member": "stoichiometric", "note": "It leaves out the V antisite with a vacancy and divacancy, which could be faster. For the V vacancy: The search found other magnetic states, lower by up to 0.11 eV in r²SCAN. Their energies are used, but their structures weren't relaxed again. r²SCAN tends to overstate metals' magnetism.", "r²SCAN": 6.85, "PBEsol": 6.91, "RPBE": 6.44}, {"member": "0.2 at.% more Si", "note": "It leaves out the V antisite with a vacancy and divacancy, which could be faster. For the V vacancy: The search found other magnetic states, lower by up to 0.11 eV in r²SCAN. Their energies are used, but their structures weren't relaxed again. r²SCAN tends to overstate metals' magnetism.", "r²SCAN": 4.72, "PBEsol": 4.48, "RPBE": 4.24}], "agreement": {"margin": 0.05, "all methods": {"on_each_member's_sign": {"agree": 3, "disagree": 0}, "on_each_pair's_order": {"agree": 3, "disagree": 0}}, "PBEsol against r²SCAN": {"on_each_member's_sign": {"agree": 3, "disagree": 0}, "on_each_pair's_order": {"agree": 3, "disagree": 0}, "mean_difference": -0.0767, "mean_absolute_difference_as_percent_of_the_mean_size": 2.0, "mean_absolute_difference_in_changes_between_members_as_percent_of_their_mean_size": 14.1}, "RPBE against r²SCAN": {"on_each_member's_sign": {"agree": 3, "disagree": 0}, "on_each_pair's_order": {"agree": 3, "disagree": 0}, "mean_difference": -0.417, "mean_absolute_difference_as_percent_of_the_mean_size": 7.3, "mean_absolute_difference_in_changes_between_members_as_percent_of_their_mean_size": 5.6}}}]}